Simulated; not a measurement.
{"series": "The ideal strength of diamond-cubic Ge in tension along [1 1 1], with a guest on 1 of 2 Ge sites", "what_changes": "the guest", "about": "These values are gathered from the members' own records, and the series may have further members that aren't given here. A pair of members is compared in the methods that have both. The methods disagree on it if two put it in opposite orders, each by more than any stated margin, and it's otherwise too close to tell if one is within that margin. Signs are counted likewise. A percentage is null where the mean size is within the margin. Agreement between methods doesn't show that they're right.", "quantities": [{"quantity": "the peak stress, in GPa", "methods_and_checks": ["The ideal strength is the first peak of the true stress against the engineering strain, along a path that keeps the cell's periodicity and the symmetry that the load leaves. It is an upper bound for a crystal with no defects, and real ones usually fail far below it. But where a guest's first peak comes at under 65% of the strain of the pure host's, its path is followed on, and a clearly higher peak is given in its place, unless the cell keeps a strain of over 5% along the load, or a change in energy of over 0.2 eV, once it's unloaded from there. Each functional followed its own path in VASP 6.6.1 (a patched build), but any value of HSE06's is an estimate from a single point. Earlier instabilities were tested only in the pure host. Values of this sort haven't been checked against measurements."], "members": [{"member": "Si", "r2SCAN": 17.9, "PBEsol": 16.9, "RPBE": 14.4, "HSE06": 18.9}, {"member": "Sn", "note": "HSE06's estimate is rough, since on its coarser k-mesh the same estimate of r²SCAN's own stress is 6% off.", "r2SCAN": 10.9, "PBEsol": 10.2, "RPBE": 8.15, "HSE06": 11.3}], "agreement": {"margin": 0.2, "all methods": {"on_each_member's_sign": {"agree": 2, "disagree": 0}, "on_each_pair's_order": {"agree": 1, "disagree": 0}}, "PBEsol against r2SCAN": {"on_each_member's_sign": {"agree": 2, "disagree": 0}, "on_each_pair's_order": {"agree": 1, "disagree": 0}, "mean_difference": -0.85, "mean_absolute_difference_as_percent_of_the_mean_size": 5.9, "mean_absolute_difference_in_changes_between_members_as_percent_of_their_mean_size": 4.3}, "RPBE against r2SCAN": {"on_each_member's_sign": {"agree": 2, "disagree": 0}, "on_each_pair's_order": {"agree": 1, "disagree": 0}, "mean_difference": -3.12, "mean_absolute_difference_as_percent_of_the_mean_size": 21.7, "mean_absolute_difference_in_changes_between_members_as_percent_of_their_mean_size": 10.7}, "HSE06 against r2SCAN": {"on_each_member's_sign": {"agree": 2, "disagree": 0}, "on_each_pair's_order": {"agree": 1, "disagree": 0}, "mean_difference": 0.7, "mean_absolute_difference_as_percent_of_the_mean_size": 4.9, "mean_absolute_difference_in_changes_between_members_as_percent_of_their_mean_size": 8.6}}}, {"quantity": "the peak stress's change from the pure host's, in per cent", "methods_and_checks": ["The ideal strength is the first peak of the true stress against the engineering strain, along a path that keeps the cell's periodicity and the symmetry that the load leaves. It is an upper bound for a crystal with no defects, and real ones usually fail far below it. But where a guest's first peak comes at under 65% of the strain of the pure host's, its path is followed on, and a clearly higher peak is given in its place, unless the cell keeps a strain of over 5% along the load, or a change in energy of over 0.2 eV, once it's unloaded from there. Each functional followed its own path in VASP 6.6.1 (a patched build), but any value of HSE06's is an estimate from a single point. Earlier instabilities were tested only in the pure host. Values of this sort haven't been checked against measurements."], "members": [{"member": "Si", "r2SCAN": 23.1, "PBEsol": 24.6, "RPBE": 32.3}, {"member": "Sn", "note": "HSE06's estimate is rough, since on its coarser k-mesh the same estimate of r²SCAN's own stress is 6% off.", "r2SCAN": -25.2, "PBEsol": -25.1, "RPBE": -25.3}], "agreement": {"margin": 2.0, "all methods": {"on_each_member's_sign": {"agree": 2, "disagree": 0}, "on_each_pair's_order": {"agree": 1, "disagree": 0}}, "PBEsol against r2SCAN": {"on_each_member's_sign": {"agree": 2, "disagree": 0}, "on_each_pair's_order": {"agree": 1, "disagree": 0}, "mean_difference": 0.8, "mean_absolute_difference_as_percent_of_the_mean_size": 3.3, "mean_absolute_difference_in_changes_between_members_as_percent_of_their_mean_size": 2.9}, "RPBE against r2SCAN": {"on_each_member's_sign": {"agree": 2, "disagree": 0}, "on_each_pair's_order": {"agree": 1, "disagree": 0}, "mean_difference": 4.55, "mean_absolute_difference_as_percent_of_the_mean_size": 19.3, "mean_absolute_difference_in_changes_between_members_as_percent_of_their_mean_size": 19.3}}}]}